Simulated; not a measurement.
{"subject": "Diffusion of O along the Σ5 (310)[001] symmetric tilt boundary of Au (fcc)", "series": ["Solutes and the host's own atoms diffusing along the Σ5 (310)[001] symmetric tilt boundary of Au (fcc), in which the moving element changes", "Diffusion of O along grain boundaries of Au (fcc), in which the boundary changes", "Diffusion of O along the Σ5 (310)[001] symmetric tilt boundary of metals, in which the host changes"], "method": "Plane-wave PAW r²SCAN, at a cutoff of 540 eV, with no spin–orbit coupling, zero-point energy, tunnelling or entropy. The periodic cell has 74 sites and one defect, 7.7 Å from its images. Its size is fixed, as are the atoms at its second boundary, 12.4 Å away. The perfect crystal's cell has 108 sites, and meshes that are about as dense. A learned potential proposed the defect's forms and the hops between them, some of several atoms at once, within about 4.5 Å of the boundary. An optimiser of ours then relaxed on r²SCAN's forces the forms that might be lowest, and the forms and saddles of the lowest routes, aiming at 0.03 eV/Å, on 6 k-points and with a Gaussian smearing of 0.25 eV. Those runs had no spin. Hops in which atoms pass from site to site in a ring round the cell were left out. Each relaxed hop was traced from end to end, in steps that move no atom by more than about 1 Å, so a short one may have no points but its ends and its top. No frequencies were calculated. Each energy is a single point on 43 k-points, with a search for lower electronic states, extrapolated from a smearing of 0.15 eV. There the program solves a few k-points and interpolates to the rest, and the search's trials take a coarser mesh. The other methods are such single points on r²SCAN's deciding structures, on 43 k-points, scaled to their own volume of Au: PBEsol (510 eV, lengths × 0.9893) and RPBE (510 eV, lengths × 1.0183). Lengths, charges and moments are r²SCAN's. A route is a chain of hops that carries O on without end, at least partly along the named direction, and its migration barrier is its highest point over that defect's lowest form. Each activation energy counts from the lowest state in its own cell, so where the boundary binds the mover it can have a higher one than the crystal and still carry more. An activation energy adds the cost of forming that defect from the lowest state of O in the same cell, with the host's atoms taken from or given to the perfect crystal. O was made to travel only as an interstitial.", "known_errors": "In random cases without a gap, a second search, twice as hard and on another potential, changed the easiest direction's value by 0.03 eV on average (2% of the mean value), and by over 0.1 eV in 4 of 32, and the other direction's by 0.02 eV on average (1% of the mean value), and by over 0.1 eV in 3 of 32. In tests, mostly of metals' grain boundaries, a new search in a cell of about twice the area changed the easiest direction's value by 0.15 eV on average (8% of the mean value), and by over 0.1 eV in 7 of 12, and the other direction's by 0.13 eV on average (6% of the mean value), and by over 0.1 eV in 3 of 11. One ordered boundary or interface at 0 K isn't a real one, which is more disordered and has many routes.", "lab_check": "This sort missed its lab check, of activation energies in metals. Differences between guests in one metal were off by 0.41 eV, or 148% of their measured size. Differences between metals' self-diffusion were off by 0.50 eV, or 54% of their measured size. Most guests' measurements are of the triple product, which includes segregation, and were compared with the route's top over the guest in the perfect crystal. The median of three of our higher-energy boundaries stood for a polycrystal. Each was taken in its easiest direction, though a real polycrystal needs the harder ones too.", "clean_boundary": {"method": "r²SCAN", "crystal": "fcc", "sigma": 5, "disorientation_deg": 36.87, "energy_J_m2": 0.393, "excess_volume_A": 0.33, "work_of_separation_J_m2": 1.78, "roomiest_hole_radius_A": 2.22, "roomiest_hole_radius_in_the_bulk_A": 2.06, "repeat_in_coincidence_cells": 2, "found_by": "A search of 6,749 trials on interatomic potentials, ranked by the learned PET-MAD, varied the grains' slide, the boundary's number of atoms and its repeat, at the crystal's composition. r²SCAN relaxed the lowest candidates, and this is the lowest of those that ended soundly, or the simplest that ties with it. Another form lies within 3% of its energy."}, "doubts": ["Some of these results are doubtful; see the notes after them."], "in_the_perfect_crystal": [{"defect": "O on a site", "searched": {"PET-MAD": {"starts": 5, "forms": 1}, "r²SCAN": {"forms": 1}}, "forms": [{"form": "A", "O": {"neighbours_A": {"Au": [2.16, 2.16, 2.17]}, "next_atom_beyond_those_A": 3.16, "Voronoi_volume_A3": 16.8, "from_the_nearest_Au_site_A": 1.29, "Bader_charge_e": -0.84}, "over_the_lowest_form_eV": {"r²SCAN": 0.0}}], "lowest_form_over_the_lowest_state_of_O_here_eV": {"r²SCAN": 0.04, "PBEsol": 0.0, "RPBE": 0.0}}, {"defect": "O as an interstitial", "searched": {"PET-MAD": {"starts": 23, "forms": 2, "paths": 8}, "r²SCAN": {"forms": 2, "paths": 6}}, "forms": [{"form": "A", "O": {"neighbours_A": {"Au": [2.14, 2.14, 2.14, 2.15]}, "next_atom_beyond_those_A": 3.41, "Voronoi_volume_A3": 13.9, "Bader_charge_e": -0.89}, "over_the_lowest_form_eV": {"r²SCAN": 0.0}}, {"form": "B", "O": {"neighbours_A": {"Au": [2.3, 2.3, 2.3, 2.31, 2.31, 2.31]}, "next_atom_beyond_those_A": 3.54, "Voronoi_volume_A3": 12.2, "Bader_charge_e": -0.92}, "over_the_lowest_form_eV": {"r²SCAN": 0.53}}], "lowest_form_over_the_lowest_state_of_O_here_eV": {"r²SCAN": 0.0, "PBEsol": 0.03, "RPBE": 0.05}, "main_hops": [{"hop": 1, "between_forms": ["A", "B"], "atoms_that_move_A": [["O", 1.79]], "O_at_the_top": {"neighbours_A": {"Au": [2.15, 2.16, 2.17]}, "next_atom_beyond_those_A": 2.54, "Voronoi_volume_A3": 12.6, "Bader_charge_e": -0.9}, "top_over_its_two_ends_eV": {"r²SCAN": [0.57, 0.04]}, "top_over_the_lowest_form_eV": {"r²SCAN": 0.57}}], "lowest_route_in_any_direction": {"hops_in_a_repeat": 2, "repeat_A": 2.91, "highest_hop": 1, "migration_barrier_eV": {"r²SCAN": 0.57, "PBEsol": 0.6, "RPBE": 0.51}}}], "at_the_boundary": [{"defect": "O on a site", "searched": {"PET-MAD": {"starts": 42, "forms": 24}, "r²SCAN": {"forms": 5}}, "forms": [{"form": "A", "O": {"height_A": 1.67, "neighbours_A": {"Au": [2.14, 2.2, 2.21, 2.44]}, "next_atom_beyond_those_A": 3.07, "Voronoi_volume_A3": 15.1, "from_the_nearest_Au_site_A": 1.68, "Bader_charge_e": -0.86}, "host_atoms_well_off_their_sites": 2, "over_the_lowest_form_eV": {"r²SCAN": 0.0}}, {"form": "B", "O": {"height_A": 0.58, "neighbours_A": {"Au": [2.12, 2.19, 2.19]}, "next_atom_beyond_those_A": 2.85, "Voronoi_volume_A3": 15.6, "from_the_nearest_Au_site_A": 0.82, "Bader_charge_e": -0.85}, "over_the_lowest_form_eV": {"r²SCAN": 0.02}}]}, {"defect": "O as an interstitial", "searched": {"PET-MAD": {"starts": 171, "forms": 126, "paths": 1131}, "r²SCAN": {"forms": 18, "paths": 12, "further_tops_looked_at": 84}}, "forms": [{"form": "A", "O": {"height_A": 0.38, "neighbours_A": {"Au": [2.17, 2.19, 2.2, 2.2]}, "next_atom_beyond_those_A": 3.19, "Voronoi_volume_A3": 15.3, "Bader_charge_e": -0.87}, "host_atoms_well_off_their_sites": 4, "over_the_lowest_form_eV": {"r²SCAN": 0.0}}, {"form": "B", "O": {"height_A": 0.38, "neighbours_A": {"Au": [2.17, 2.19, 2.2, 2.2]}, "next_atom_beyond_those_A": 3.14, "Voronoi_volume_A3": 15.2, "Bader_charge_e": -0.87}, "over_the_lowest_form_eV": {"r²SCAN": 0.0}}, {"form": "C", "O": {"height_A": 0.38, "neighbours_A": {"Au": [2.17, 2.19, 2.19, 2.2]}, "next_atom_beyond_those_A": 3.19, "Voronoi_volume_A3": 15.3, "Bader_charge_e": -0.87}, "over_the_lowest_form_eV": {"r²SCAN": 0.0}}, {"form": "D", "O": {"height_A": 0.37, "neighbours_A": {"Au": [2.18, 2.18, 2.2, 2.2]}, "next_atom_beyond_those_A": 3.21, "Voronoi_volume_A3": 15.3, "Bader_charge_e": -0.87}, "host_atoms_well_off_their_sites": 2, "over_the_lowest_form_eV": {"r²SCAN": 0.0}}, {"form": "E", "O": {"height_A": 0.37, "neighbours_A": {"Au": [2.18, 2.19, 2.2, 2.2]}, "next_atom_beyond_those_A": 3.22, "Voronoi_volume_A3": 15.3, "Bader_charge_e": -0.87}, "host_atoms_well_off_their_sites": 2, "over_the_lowest_form_eV": {"r²SCAN": 0.01}}, {"form": "F", "O": {"height_A": 1.85, "neighbours_A": {"Au": [2.16, 2.2, 2.22, 2.28]}, "next_atom_beyond_those_A": 2.96, "Voronoi_volume_A3": 14.3, "Bader_charge_e": -0.86}, "host_atoms_well_off_their_sites": 2, "over_the_lowest_form_eV": {"r²SCAN": 0.23}}, {"form": "G", "O": {"height_A": 0.01, "neighbours_A": {"Au": [2.21, 2.22, 2.26, 2.41]}, "next_atom_beyond_those_A": 2.73, "Voronoi_volume_A3": 14.1, "Bader_charge_e": -0.85}, "over_the_lowest_form_eV": {"r²SCAN": 0.26}}, {"form": "H", "O": {"height_A": 1.0, "neighbours_A": {"Au": [2.22, 2.22, 2.26, 2.46, 2.58]}, "next_atom_beyond_those_A": 2.91, "Voronoi_volume_A3": 14.2, "Bader_charge_e": -0.85}, "over_the_lowest_form_eV": {"r²SCAN": 0.27}}, {"form": "I", "O": {"height_A": 1.17, "neighbours_A": {"Au": [2.15, 2.2, 2.22, 2.39, 2.69]}, "next_atom_beyond_those_A": 3.03, "Voronoi_volume_A3": 14.0, "Bader_charge_e": -0.86}, "host_atoms_well_off_their_sites": 3, "over_the_lowest_form_eV": {"r²SCAN": 0.28}}, {"form": "J", "O": {"height_A": 1.27, "neighbours_A": {"Au": [2.08, 2.13, 2.14]}, "next_atom_beyond_those_A": 2.75, "Voronoi_volume_A3": 15.5, "Bader_charge_e": -0.86}, "host_atoms_well_off_their_sites": 2, "over_the_lowest_form_eV": {"r²SCAN": 0.31}}], "lowest_form_over_the_lowest_state_of_O_here_eV": {"r²SCAN": 0.0, "RPBE": 0.0}, "main_hops": [{"hop": 1, "between_forms": ["D", "G"], "atoms_that_move_A": [["O", 1.11]], "O_at_the_top": {"height_A": 0.09, "neighbours_A": {"Au": [2.16, 2.18, 2.2]}, "next_atom_beyond_those_A": 2.65, "Voronoi_volume_A3": 14.6, "Bader_charge_e": -0.85}, "top_over_its_two_ends_eV": {"r²SCAN": [0.27, 0.02]}, "top_over_the_lowest_form_eV": {"r²SCAN": 0.28}}, {"hop": 2, "between_forms": ["A", "D"], "atoms_that_move_A": [["O", 2.05], ["Au", 1.09]], "O_at_the_top": {"height_A": 0.78, "neighbours_A": {"Au": [2.22, 2.22, 2.31, 2.42, 2.59]}, "next_atom_beyond_those_A": 2.89, "Voronoi_volume_A3": 14.0, "Bader_charge_e": -0.85}, "top_over_its_two_ends_eV": {"r²SCAN": [0.28, 0.28]}, "top_over_the_lowest_form_eV": {"r²SCAN": 0.28}}, {"hop": 3, "between_forms": ["C", "E"], "atoms_that_move_A": [["O", 2.09], ["Au", 0.93]], "O_at_the_top": {"height_A": 0.09, "neighbours_A": {"Au": [2.15, 2.17, 2.21]}, "next_atom_beyond_those_A": 2.65, "Voronoi_volume_A3": 14.6, "Bader_charge_e": -0.85}, "top_over_its_two_ends_eV": {"r²SCAN": [0.29, 0.28]}, "top_over_the_lowest_form_eV": {"r²SCAN": 0.29}}, {"hop": 4, "between_forms": ["H", "E"], "atoms_that_move_A": [["O", 1.74], ["Au", 0.95]], "O_at_the_top": {"height_A": 0.89, "neighbours_A": {"Au": [2.21, 2.27, 2.3, 2.51, 2.53, 2.69]}, "next_atom_beyond_those_A": 3.22, "Voronoi_volume_A3": 14.3, "Bader_charge_e": -0.85}, "top_over_its_two_ends_eV": {"r²SCAN": [0.03, 0.29]}, "top_over_the_lowest_form_eV": {"r²SCAN": 0.3}}, {"hop": 5, "between_forms": ["C", "B"], "atoms_that_move_A": [["O", 2.02]], "O_at_the_top": {"height_A": 0.8, "neighbours_A": {"Au": [2.17, 2.22, 2.43, 2.48, 2.71, 2.77, 2.83]}, "next_atom_beyond_those_A": 3.21, "Voronoi_volume_A3": 14.1, "Bader_charge_e": -0.84}, "top_over_its_two_ends_eV": {"r²SCAN": [0.32, 0.32]}, "top_over_the_lowest_form_eV": {"r²SCAN": 0.32}}, {"hop": 6, "between_forms": ["H", "J"], "atoms_that_move_A": [["O", 2.01], ["Au", 1.42], ["Au", 0.99]], "O_at_the_top": {"height_A": 1.2, "neighbours_A": {"Au": [2.07, 2.11, 2.12]}, "next_atom_beyond_those_A": 2.94, "Voronoi_volume_A3": 15.9, "Bader_charge_e": -0.87}, "top_over_its_two_ends_eV": {"r²SCAN": [0.07, 0.02]}, "top_over_the_lowest_form_eV": {"r²SCAN": 0.33}}, {"hop": 7, "between_forms": ["F", "J"], "atoms_that_move_A": [["O", 1.96], ["Au", 1.07], ["Au", 0.94]], "O_at_the_top": {"height_A": 1.77, "neighbours_A": {"Au": [2.13, 2.15, 2.22]}, "next_atom_beyond_those_A": 2.58, "Voronoi_volume_A3": 14.7, "Bader_charge_e": -0.86}, "top_over_its_two_ends_eV": {"r²SCAN": [0.17, 0.08]}, "top_over_the_lowest_form_eV": {"r²SCAN": 0.4}}, {"hop": 8, "between_forms": ["C", "I"], "atoms_that_move_A": [["O", 2.19], ["Au", 0.89]], "O_at_the_top": {"height_A": 0.9, "neighbours_A": {"Au": [2.11, 2.14, 2.15]}, "next_atom_beyond_those_A": 2.91, "Voronoi_volume_A3": 15.5, "Bader_charge_e": -0.87}, "top_over_its_two_ends_eV": {"r²SCAN": [0.58, 0.3]}, "top_over_the_lowest_form_eV": {"r²SCAN": 0.58}}], "lowest_route_along_[001]": {"highest_hop": 5, "migration_barrier_eV": {"r²SCAN": 0.32, "RPBE": 0.3}}, "lowest_route_along_[1-30]": {"highest_hop": 8, "migration_barrier_eV": {"r²SCAN": 0.58, "RPBE": 0.5}}}], "result": {"in the perfect crystal": {"carried_in_r²SCAN_by": "O as an interstitial", "activation_energy_eV": {"r²SCAN": 0.57, "PBEsol": 0.62, "RPBE": 0.56}}, "along [001]": {"carried_in_r²SCAN_by": "O as an interstitial", "activation_energy_eV": {"r²SCAN": 0.32, "RPBE": 0.3}}, "along [1-30]": {"carried_in_r²SCAN_by": "O as an interstitial", "activation_energy_eV": {"r²SCAN": 0.58, "RPBE": 0.5}}, "segregation_energy_eV_negative_if_bound": {"r²SCAN": -0.58, "RPBE": -0.51}, "easiest_top_over_the_lowest_state_in_the_perfect_crystal_eV": {"r²SCAN": -0.26, "RPBE": -0.21}, "easiest_direction_less_the_perfect_crystal_eV": {"r²SCAN": -0.25, "RPBE": -0.26}, "agreement": "The methods agree on the sign. In r²SCAN and RPBE the activation energy is lower along the boundary. They span 0.01 eV, or 4% of the largest.", "with_the_segregation_energy_counted": {"about": "That difference plus the segregation energy is the change in the activation energy of the flux of O, while it's dilute and in equilibrium with the perfect crystal. A strongly bound one soon fills its sites, and then gains less.", "easiest_direction_less_the_perfect_crystal_eV": {"r²SCAN": -0.83, "RPBE": -0.77}, "agreement": "The methods agree on the sign. In r²SCAN and RPBE that flux has a lower activation energy along the boundary. They span 0.06 eV, or 7% of the largest."}, "log10_rates": {"about": "The common logarithm of (kT/h) exp(−E/kT), per second, with that activation energy as E. The prefactor is assumed, and entropies and correlation are left out, so it may be off by a few powers of ten.", "at_100_C": {"easiest direction": {"r²SCAN": 8.6, "RPBE": 8.8, "spread": 0.2}, "perfect crystal": {"r²SCAN": 5.2, "PBEsol": 4.5, "RPBE": 5.3, "spread": 0.8}}, "at_400_C": {"easiest direction": {"r²SCAN": 10.8, "RPBE": 10.9, "spread": 0.1}, "perfect crystal": {"r²SCAN": 8.9, "PBEsol": 8.5, "RPBE": 9.0, "spread": 0.5}}}}, "structures": {"of": "O as an interstitial, at the boundary, relaxed in r²SCAN", "cell_A": [[4.1245, 6.5214, 0.0], [-4.1245, 6.5214, 0.0], [0.0, 0.0, 24.7819]], "boundary_at_z_A": 12.39, "symbols": "Au Au Au Au Au Au Au Au Au Au Au Au Au Au Au Au Au Au Au Au Au Au Au Au Au Au Au Au Au Au Au Au Au Au Au Au Au Au Au Au Au Au Au Au Au Au Au Au Au Au Au Au Au Au Au Au Au Au Au Au Au Au Au Au Au Au Au Au Au Au Au Au Au Au O", "lowest_form_A": [[1.03, 4.71, 0.21], [-3.1, 6.75, 0.44], [-1.19, 8.83, 0.66], [-0.87, 2.31, 0.67], [1.03, 7.2, 1.32], [3.19, 5.26, 1.93], [-1.13, 5.27, 1.93], [3.11, 7.11, 22.86], [-1.05, 7.11, 22.86], [1.03, 2.49, 23.34], [1.03, 8.75, 23.65], [-0.49, 11.14, 24.03], [-1.59, 4.63, 24.04], [1.04, 9.79, 2.4], [1.03, 3.19, 2.58], [-1.05, 7.78, 3.24], [3.12, 7.78, 3.24], [-3.09, 5.84, 3.84], [1.03, 5.81, 3.84], [-1.05, 3.87, 4.47], [-1.0, 10.39, 4.45], [1.04, 8.44, 5.13], [1.02, 1.9, 5.14], [-1.02, 6.45, 5.79], [3.09, 6.44, 5.78], [1.05, 4.5, 6.43], [1.03, 11.0, 6.46], [-1.04, 2.55, 7.09], [-1.01, 9.09, 7.03], [-3.13, 7.1, 7.68], [1.09, 7.1, 7.71], [3.11, 5.13, 8.4], [-1.04, 5.11, 8.33], [1.14, 3.18, 9.02], [1.01, 9.71, 9.22], [3.09, 7.83, 9.7], [-1.0, 7.66, 9.46], [-3.21, 5.91, 10.28], [1.15, 5.92, 10.4], [-1.03, 10.62, 11.15], [-0.76, 3.92, 10.82], [1.47, 1.8, 11.58], [2.93, 8.28, 12.48], [0.21, 8.09, 11.82], [3.06, 5.84, 13.71], [0.98, 4.1, 13.06], [0.87, 10.38, 13.24], [-0.97, 6.14, 13.66], [-3.16, 7.85, 14.3], [1.04, 7.85, 14.49], [-1.03, 3.33, 14.98], [-1.13, 9.76, 15.0], [0.99, 5.26, 15.66], [-3.08, 5.28, 15.66], [3.11, 7.2, 16.34], [-1.07, 7.23, 16.31], [1.03, 9.2, 16.96], [1.01, 2.65, 16.96], [-1.03, 4.6, 17.6], [-1.05, 11.12, 17.59], [1.03, 6.58, 18.24], [-3.1, 6.54, 18.27], [-1.03, 8.52, 18.91], [-1.05, 2.0, 18.92], [1.02, 10.43, 19.51], [1.02, 3.95, 19.58], [3.02, 5.9, 20.18], [-0.97, 5.91, 20.18], [-3.1, 7.91, 20.77], [1.03, 7.86, 20.92], [-1.0, 9.79, 21.57], [-1.07, 3.28, 21.58], [-3.1, 5.34, 21.88], [1.03, 5.23, 22.24], [-2.05, 5.23, 12.02]], "top_of_the_easiest_route_A": [[1.03, 4.71, 0.21], [-3.1, 6.75, 0.44], [-1.19, 8.83, 0.66], [-0.87, 2.31, 0.67], [1.03, 7.2, 1.32], [3.19, 5.26, 1.93], [-1.13, 5.27, 1.93], [3.11, 7.11, 22.86], [-1.05, 7.11, 22.86], [1.03, 2.49, 23.34], [1.03, 8.75, 23.65], [-0.49, 11.14, 24.03], [-1.59, 4.63, 24.04], [1.02, 9.79, 2.41], [1.04, 3.21, 2.58], [-1.06, 7.8, 3.24], [3.11, 7.81, 3.25], [-3.1, 5.87, 3.83], [1.04, 5.85, 3.86], [-1.05, 3.92, 4.46], [-1.02, 10.44, 4.49], [1.02, 8.5, 5.13], [1.04, 1.96, 5.15], [-1.03, 6.5, 5.79], [3.09, 6.52, 5.81], [1.02, 4.57, 6.46], [1.03, 11.08, 6.48], [-1.04, 2.68, 7.01], [-1.03, 9.14, 7.11], [-3.04, 7.19, 7.7], [0.97, 7.19, 7.7], [3.09, 5.18, 8.36], [-1.04, 5.24, 8.47], [0.99, 3.29, 9.11], [1.06, 9.8, 9.16], [3.09, 7.81, 9.39], [-1.04, 7.9, 9.75], [-3.05, 5.93, 10.35], [0.98, 5.95, 10.34], [-1.05, 10.42, 10.97], [-1.03, 4.24, 11.23], [0.5, 1.84, 11.6], [1.65, 8.32, 11.66], [-1.0, 8.19, 12.52], [3.11, 5.98, 13.76], [1.11, 4.03, 13.1], [0.97, 10.53, 13.1], [-1.03, 5.76, 13.72], [-3.1, 7.8, 14.32], [1.06, 7.79, 14.34], [-1.02, 3.2, 14.94], [-1.03, 9.76, 15.0], [1.04, 5.21, 15.67], [-3.09, 5.21, 15.68], [3.11, 7.18, 16.3], [-1.03, 7.16, 16.3], [1.04, 9.12, 16.92], [1.03, 2.6, 16.95], [-1.02, 4.55, 17.58], [-1.03, 11.07, 17.6], [1.03, 6.53, 18.24], [-3.09, 6.5, 18.26], [-1.01, 8.47, 18.9], [-1.04, 1.96, 18.9], [1.04, 10.38, 19.5], [1.03, 3.92, 19.56], [3.03, 5.88, 20.17], [-0.96, 5.87, 20.18], [-3.09, 7.88, 20.77], [1.03, 7.84, 20.91], [-0.99, 9.78, 21.56], [-1.06, 3.26, 21.57], [-3.1, 5.32, 21.88], [1.04, 5.22, 22.24], [-1.01, 12.56, 11.59]]}, "notes_on_the_results": {"doubts": ["In PBEsol, no value that counts from the lowest state at the boundary is given. Another form or spin state lies over 0.05 eV below r²SCAN's lowest there, in that method."]}, "run_times": ["search for forms and paths on the learned potential PET-MAD, 25 runs (74 to 109 atoms): 2 to 491 s each on 8 vCPUs (AMD EPYC, Intel Xeon).", "search for forms and paths on the learned potential PET-MAD (75 atoms): 4,067 s on 16 vCPUs (AMD EPYC).", "r²SCAN relaxations of forms, paths and saddles in the DFT code, 69 runs (74 to 108 atoms): 75 to 3,262 s each on 8 vCPUs (AMD EPYC, AMD EPYC 9755, Intel Xeon, Intel Xeon 6975P-C).", "r²SCAN single point, with a search for lower electronic states, in the DFT code, 21 runs (74 to 75 atoms): 651 to 2,070 s each on 8 vCPUs (AMD EPYC, AMD EPYC 9755, Intel Xeon).", "PBEsol stresses of the perfect crystal, for its lattice, in the DFT code (1 atoms): 5 s on 16 vCPUs (AMD EPYC).", "PBEsol single point, with a search for lower electronic states, in the DFT code, 8 runs (74 to 75 atoms): 345 to 720 s each on 8 vCPUs (AMD EPYC, Intel Xeon).", "RPBE stresses of the perfect crystal, for its lattice, in the DFT code (1 atoms): 8 s on 16 vCPUs (AMD EPYC).", "RPBE single point, with a search for lower electronic states, in the DFT code, 8 runs (74 to 75 atoms): 440 to 678 s each on 8 vCPUs (AMD EPYC, AMD EPYC 9755, Intel Xeon).", "r²SCAN single point, with a search for lower electronic states, in the DFT code, 4 runs (108 to 109 atoms): 44 to 52 s each on one H100.", "PBEsol single point, with a search for lower electronic states, in the DFT code, 3 runs (108 to 109 atoms): 25 to 32 s each on one H100.", "RPBE single point, with a search for lower electronic states, in the DFT code, 3 runs (108 to 109 atoms): 16 to 20 s each on one H100.", "r²SCAN relaxations of forms, paths and saddles in the DFT code, 10 runs (109 atoms): 175 to 3,113 s each on 16 vCPUs (AMD EPYC, Intel Xeon).", "r²SCAN single point, with a search for lower electronic states, in the DFT code (108 atoms): 383 s on 16 vCPUs (AMD EPYC 9755).", "PBEsol single point, with a search for lower electronic states, in the DFT code (108 atoms): 164 s on 16 vCPUs (Intel Xeon 6975P-C).", "RPBE single point, with a search for lower electronic states, in the DFT code (108 atoms): 432 s on 16 vCPUs (Intel Xeon Platinum 8124M)."]}